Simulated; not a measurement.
{"property": "how strain changes a point defect's energies", "host": "zircon-type HfSiO4", "formula": "HfSiO4", "defect": "F on a site of O", "symbol": "F_O", "method": "Plane-wave PAW DFT, in a supercell of 180 sites with one k-point away from Γ, Gaussian smearing of 0.01 eV and no symmetry, at 0 K and without vibrations, dispersion or spin–orbit coupling. Each charge starts from its own lowest site, structure and spin, which a search of many sites, rebonded shapes and random moves had found in r²SCAN and HSE06, without strain and with an older build. HSE06 relaxed the atoms to 0.005 eV/Å without strain, and to 0.01 at each strain of the series. DD-r²SCAN and r²SCAN each moved the atoms again, without strain. Each method has its own lattice and elastic constants, and its cutoff's middle is 510 eV in HSE06, 570 eV in DD-r²SCAN and 570 eV in r²SCAN. DD-r²SCAN is a dielectric-dependent global hybrid on r²SCAN, whose 26.9% of exact exchange is the inverse of r²SCAN's optical permittivity. Each relaxed cell was searched for lower electronic states. A strained one starts from the unstrained structure and magnetic order, so another form may come lower under strain. Dipoles come from the stress less the perfect supercell's, averaged over the defect's own symmetry. Charged formation energies have Kumagai and Oba's correction, with r²SCAN's static permittivity and its slope in the strain. Their dipoles take the band edge's own slope, in place of the program's estimated offset.", "known_error": "Against measurements, and as a share of their mean size, HSE06 missed the volumes of 12 dopants in Si, Ge, GaAs and diamond by 20% on average, the pressure shifts of 16 levels in Si, Ge, GaAs and InP by 19%, and the traceless dipoles of 6 defects in Si and diamond by 26%, with every clear sign right. Most of those levels' shifts are largely the band's own. No other host was checked, and so no oxide or nitride.", "definitions": "Strain and stress are positive in tension. The conventional cell's a lies along x and its b in the plane of x and y, and tensors are listed as xx, yy, zz, yz, xz and xy. The elastic dipole is minus the formation energy's slope in the strain, with the atoms' chemical potentials fixed. The relaxation volume is that energy's slope in the pressure, where 1 Å³ is 6.24 meV/GPa. It's the crystal's change of volume at a fixed number of sites. An atom's listed neighbours are only its nearest, and may leave out bonds that are over about a tenth longer. A charged defect's values depend on where its electrons go, and have the Fermi level tied to the valence band's top unless they name the conduction band. Where a strain splits either edge, dipoles and slopes take its mean, while the series takes the highest valence state and the lowest conduction one. Under biaxial strain the crystal is a film on the named plane with a free face, and under uniaxial stress a bar along the named direction with free sides, both by linear elasticity. Slopes are for the printed orientation under each equivalent plane or direction. The series takes at each sign the one that lowers the energy most, as if the defect could turn. Each charge is oriented and turned by itself, so the difference of two charges' printed slopes needn't be a level's. The values hold only for the printed form and its copies under the host's symmetry. Any form on an unlike site or along an unlike bond wasn't strained, though it can lie close in energy and have slopes of the other sign.", "notes": ["At the charge -1: The search had doubts of its own about this state, such as a rearranged host or a poor fit to a point charge."], "host_crystal": {"space_group": "I4_1/amd", "a_b_c_Å": {"HSE06": [6.591, 6.591, 5.958], "DD-r²SCAN": [6.552, 6.552, 5.937], "r²SCAN": [6.581, 6.581, 5.971]}, "volume_per_atom_Å3": {"HSE06": 10.78, "DD-r²SCAN": 10.62, "r²SCAN": 10.78}, "bulk_modulus_GPa": {"HSE06": 231, "DD-r²SCAN": 248, "r²SCAN": 235}, "elastic_constants_in_HSE06_GPa": {"C11": 438, "C12": 66, "C13": 155, "C33": 507, "C44": 116, "C66": 53}, "band_gap_eV": {"HSE06": 7.24, "DD-r²SCAN": 8.67, "r²SCAN": 5.99}, "gap_under_pressure_meV_per_GPa": {"HSE06": 24.6, "DD-r²SCAN": 24.3, "r²SCAN": 24.8}, "dipole_to_add_per_unit_charge_for_the_conduction_band_in_HSE06_eV": [5.8, 5.8, 5.3, 0.0, 0.0, 0.0]}, "states": [{"charge": 1, "net_spin_μB": 0, "structure_in_HSE06": {"point_group_within_0.1_Å": "m", "in_words": "One F has 1 Si at 1.67 Å and 1 Hf at 2.30 Å, and lies 0.17 Å from a site of O, which in the perfect crystal has 3 neighbours at a mean 2.00 Å.", "nearest_atoms_Å": ["F 0.00 0.00 0.00", "Si 0.00 -1.35 -0.98", "Hf 0.00 2.23 0.58"]}, "Bader_charges_and_volumes_in_HSE06": "F -0.88 e and 11.7 Å³; the perfect host's Hf +2.85 e and 9.4 Å³; the perfect host's O -1.54 e and 13.1 Å³; the perfect host's Si +3.30 e and 2.8 Å³", "elastic_dipole_eV": {"HSE06": [-1.3, 4.5, 2.1, -1.4, 0.0, 0.0], "DD-r²SCAN": [-1.4, 4.2, 1.8, -1.5, 0.0, 0.0], "r²SCAN": [-1.3, 4.1, 1.7, -1.4, 0.0, 0.0]}, "relaxation_volume_Å3": {"HSE06": 1.2, "DD-r²SCAN": 1.0, "r²SCAN": 1.0}, "relaxation_volume_with_the_Fermi_level_at_the_conduction_band_Å3": {"HSE06": 5.1, "DD-r²SCAN": 4.9, "r²SCAN": 5.0}, "slopes_of_the_formation_energy": {"meV_per_%_of_biaxial_strain": {"(0 0 1)": {"HSE06": -19, "DD-r²SCAN": -17, "r²SCAN": -17}}, "meV_per_%_of_strain_under_uniaxial_stress": {"[1 0 0]": {"HSE06": 21, "DD-r²SCAN": 22, "r²SCAN": 20}, "[0 1 0]": {"HSE06": -40, "DD-r²SCAN": -38, "r²SCAN": -37}}}}, {"charge": -1, "net_spin_μB": 0, "structure_in_HSE06": {"point_group_within_0.1_Å": "m", "in_words": "One F has 1 Hf at 2.06 Å, 1 Hf at 2.23 Å and 1 O at 2.38 Å, and lies on a site of O, which in the perfect crystal has 3 neighbours at a mean 2.00 Å. One Si lies between the sites, with 3 O at 1.64 to 1.66 Å and 1 Si at 2.31 Å. A site of Si, which in the perfect crystal has 4 neighbours at a mean 1.62 Å, is empty, with 3 O at 1.66 to 1.69 Å and 1 F at 1.74 Å from its middle.", "nearest_atoms_Å": ["Si 0.00 -1.07 -0.67", "F 0.00 1.18 0.92", "O 0.00 -1.30 0.95", "O -1.21 -0.18 -1.38", "O 1.21 -0.18 -1.38", "Hf 0.00 3.21 1.27", "Hf 0.00 -0.12 2.73", "Si 0.00 -3.17 -1.64", "O -0.01 1.98 3.17"]}, "Bader_charges_and_volumes_in_HSE06": "F -0.79 e and 12.2 Å³; Si +1.91 e and 7.6 Å³", "elastic_dipole_eV": {"HSE06": [3.2, 6.6, 15.7, -4.0, 0.0, 0.0], "DD-r²SCAN": [3.1, 6.4, 15.8, -4.3, 0.0, 0.0], "r²SCAN": [3.2, 6.3, 15.4, -4.1, 0.0, 0.0]}, "relaxation_volume_Å3": {"HSE06": 5.0, "DD-r²SCAN": 4.7, "r²SCAN": 4.9}, "relaxation_volume_with_the_Fermi_level_at_the_conduction_band_Å3": {"HSE06": 1.1, "DD-r²SCAN": 0.8, "r²SCAN": 0.9}, "slopes_of_the_formation_energy": {"meV_per_%_of_biaxial_strain": {"(0 0 1)": {"HSE06": -2, "DD-r²SCAN": 2, "r²SCAN": 1}}, "meV_per_%_of_strain_under_uniaxial_stress": {"[1 0 0]": {"HSE06": 17, "DD-r²SCAN": 19, "r²SCAN": 17}, "[0 1 0]": {"HSE06": -19, "DD-r²SCAN": -17, "r²SCAN": -15}}}}], "levels": [{"transition": "(+1/-1)", "above_the_valence_band_eV": {"HSE06": 5.5, "DD-r²SCAN": 6.44, "r²SCAN": 4.66}, "growth_of_its_distance_from_the_valence_band_meV_per_GPa": {"HSE06": 12, "DD-r²SCAN": 12, "r²SCAN": 12}, "growth_of_its_distance_from_the_conduction_band_meV_per_GPa": {"HSE06": 13, "DD-r²SCAN": 13, "r²SCAN": 13}}], "agreement_of_the_methods": "Each of the defect's volumes and slopes has 3 methods. Of the 11 that aren't close to zero, they agree on every sign, and their range is a median 7% of the largest size. They agree on the order of the charges' volumes.", "series_in_HSE06": {"hydrostatic_pressure": {"volume_change_%": [-1.5, 0.0, 1.5], "pressure_GPa": [3.61, 0.0, -3.33], "band_gap_eV": [7.323, 7.238, 7.152], "charge_+1": {"change_in_formation_energy_meV": [26, 0, -26], "the_same_at_the_conduction_band_meV": [110, 0, -112], "mean_distance_from_F_to_its_1_nearest_Si_Å": [1.666, 1.669, 1.673]}, "charge_-1": {"change_in_formation_energy_meV": [102, 0, -113], "mean_distance_from_F_to_its_2_nearest_Hf_Å": [2.14, 2.145, 2.149]}, "(+1/-1)_above_the_valence_band_eV": [5.539, 5.5, 5.457]}, "biaxial_strain_on_(0 0 1)": {"strain_%": [-2.0, -1.0, 0.0, 1.0, 2.0], "stress_GPa": [-9.11, -4.33, 0.0, 3.88, 7.31], "volume_change_per_unit_strain": 1.39, "band_gap_eV": [7.374, 7.32, 7.238, 7.15, 7.062], "rise_of_the_valence_top_beyond_its_mean_slope_meV": [-2, 1, 0, 5, 11], "charge_+1": {"change_in_formation_energy_meV": [34, 20, 0, -16, -32], "the_same_at_the_conduction_band_meV": [169, 102, 0, -104, -208], "mean_distance_from_F_to_its_1_nearest_Si_Å": [1.664, 1.668, 1.669, 1.67, 1.67]}, "charge_-1": {"change_in_formation_energy_meV": [-6, -2, 0, -8, -21], "mean_distance_from_F_to_its_2_nearest_Hf_Å": [2.134, 2.139, 2.145, 2.151, 2.157]}, "(+1/-1)_above_the_valence_band_eV": [5.48, 5.489, 5.5, 5.504, 5.506]}, "uniaxial_stress_along_[1 0 0]_unless_another_is_named": {"strain_%": [-1.0, 0.0, 1.0], "stress_GPa": [-4.05, 0.0, 3.74], "volume_change_per_unit_strain": 0.66, "band_gap_eV": [7.277, 7.238, 7.197], "charge_+1": {"direction": ["[1 0 0]", null, "[0 1 0]"], "change_in_formation_energy_meV": [-22, 0, -40], "the_same_at_the_conduction_band_meV": [17, 0, -81], "mean_distance_from_F_to_its_1_nearest_Si_Å": [1.666, 1.669, 1.667]}, "charge_-1": {"direction": ["[1 0 0]", null, "[0 1 0]"], "change_in_formation_energy_meV": [-17, 0, -23], "mean_distance_from_F_to_its_2_nearest_Hf_Å": [2.148, 2.145, 2.153]}, "(+1/-1)_above_the_valence_band_eV": [5.502, 5.5, 5.509]}}, "run_times": ["HSE06 relaxation and search for lower states of the perfect supercell, in the DFT code (180 atoms): 38 s on one H200.", "HSE06 relaxation and search for lower states, in the DFT code, 2 runs (180 atoms): 2,355 to 3,014 s each on 16 vCPUs (AMD EPYC 9755, Intel Xeon).", "HSE06 relaxations and searches for lower states under strain of the perfect supercell, in the DFT code, 4 runs (180 atoms): 69 to 143 s each on one H200.", "HSE06 relaxations and searches for lower states under strain, in the DFT code, 2 runs (180 atoms): 18,413 to 24,897 s each on 16 vCPUs (Intel Xeon).", "DD-r²SCAN relaxation and search for lower states of the perfect supercell, in the DFT code (180 atoms): 55 s on one H200.", "DD-r²SCAN relaxation and search for lower states, in the DFT code, 2 runs (180 atoms): 62 to 66 s each on one H100.", "r²SCAN relaxation and search for lower states of the perfect supercell, in the DFT code (180 atoms): 201 s on 16 vCPUs (AMD EPYC).", "r²SCAN relaxation and search for lower states, in the DFT code, 2 runs (180 atoms): 229 to 254 s each on 16 vCPUs (Intel Xeon)."]}